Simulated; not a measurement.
{"series": "Thermal ALD from Ir(cod)Cp and N2H4", "what_changes": "the film or its face", "about": "These values are gathered from the members' own records, and the series may have further members that aren't given here. A pair of members is compared in the methods that have both. The methods disagree on it if two put it in opposite orders, each by more than any stated margin, and it's otherwise too close to tell if one is within that margin. Signs are counted likewise. A percentage is null where the mean size is within the margin. Agreement between methods doesn't show that they're right.", "quantities": [{"quantity": "the lowest temperature at which the film grows, limited or not, in K", "methods_and_checks": ["Our own mean-field simulations of thermal ALD on one face of the film, every 25 °C from 50 to 650 °C, with rate constants from plane-wave DFT: rev-vdW-DF2's structures and vibrations, and each functional's single points. Doses are 10 Pa of the precursor for 2 s and 100 Pa of each co-reactant for 10 s. optB88-vdW is close kin to rev-vdW-DF2, and RPBE has no dispersion, which can give a molecule a false barrier to landing. The model has only the film's own surface and buries free carbon only where a quantity says so, so it can miss the decomposition that ends a real window. It assumes that by-products never return, so that an uphill cycle can run, that a dose of Si or B limits itself, and that just one layer of a compound film can react in a cycle, and mixes freely. It also assumes that H and a co-reactant's own species don't crowd the precursor's, though in DFT's layers they do. Many windows rest on that, so a note gives rev-vdW-DF2's value with shared crowding where it differs. Each cycle has its own list of steps, whose choice can change a carbon-bearing precursor's growth hundreds of times, and decide whether there is any. A full layer can jam, since a step's products need their whole size in it, which can give a false lack of growth. Growth can be very sensitive to those sizes: making one residue 7% smaller cut one cycle's a hundredfold, and giving fragments that differ only in H their own sizes, in place of one, moved some onsets by over 200 K, in several functionals alike. Growth counts as the film's where it's near its composition, the precursor doesn't go on depositing with its residues, and no one foreign solid stays favoured, with over one atom a nm² of its foreign elements on the face, through all the doses (in unlimited growth, the precursor's) of the last cycle, or of most of the last ones where they swing. One usually is after some dose, so a real film may be impure. Growth doesn't count as self-limited where a longer dose of the precursor, or of a co-reactant with Al or Zn, was found to raise the deposit steeply, to several layers. All four functionals put every checked deposition from a halide, a carbonyl or RuO4 too far uphill, by about half of its enthalpy's mean size, so a lack of growth, or etching, may be false even where they agree. This model missed our pass mark against published processes (70% of each outcome right, and temperatures within 50 K, better than guessing their median and 75% in order). So did an earlier version, whose cases guided its changes. It ran at its own doses, on flat faces, and is fitted to no case, but wasn't built blind to any. Growth counted, self-limited or not, at any temperature that the paper tried, unless one foreign solid stayed favoured. The figures are rev-vdW-DF2's. Its new cases are too few for a pass. Of 6 processes that grew the metal, it grew it in 3, but all of those are just old cases with one more dose. In 6 that grew an oxide or a nitride, it grew no metal, but nothing else either. For 7 precursors, its temperatures of decomposition were a mean 219 K from the published ones (42% of the absolute temperature; +162 K with its sign), or 120 K (23%; +40 K) if their carbon can become graphite, against 85 K for guessing their median. Many of the published ones are only upper bounds, and one is disputed. On the old cases, which are no test of the changes, it grew the metal in 19 of the 24 that did (RPBE in 4, and rev-vdW-DF2 in 2 if every adsorbate crowds every other), and wrongly in 3 of the 11 that didn't. It was off by 78 K (16%; +58 K) in 18 lowest reported temperatures of growth, against 47 K for guessing, and by 267 K (50%; +255 K) in 8 of decomposition, or 126 K (24%; +37 K) with graphite, against 86 K. Temperatures outside 50 to 650 °C count as those ends, and without graphite 9 of the 15 precursors didn't decompose below 650 °C. Most of the processes that grew the metal burn the ligands of Ru, Rh or Ir, and none confirms the model's growth from a chloride, or of a silicide or an aluminide. The model also missed our pass mark on published processes for Co, Cu, Ni, Pt, W and four nitrides, with no silicide or aluminide among them. They were listed beforehand, but the model was then changed after runs on closely related cycles, and a few weren't calculated. In rev-vdW-DF2 it grew the metal in 13 of 15 that did (7 if every adsorbate crowds every other, and 4 in RPBE), though two of those were only a Cu precursor's own decomposition. The count stayed at 13 until more of nitrogen's steps were added, which made it 14, but that came after these results had been seen, so the gain is no test. It grew the metal in just 2 of 12 more that had been set aside as poorer tests. It grew a conducting nitride in 2 of 10 that did, and only from 450 °C. Of 28 that gave an oxide, another nitride or nothing, it wrongly grew the conductor in 11 (4 with that crowding), and nothing in 14. With O₂ or O₃ as the only co-reactant, all 12 processes of Co, Cu, Ni and W really gave oxides, but it gave the metal in 7. It was off by a mean 122 K (23% of the absolute temperature; +89 K with its sign) in 11 lowest reported temperatures of growth, most of all on the nitrides, against 79 K for guessing their median. In 11 temperatures of decomposition, many only bounds and none on Cu or Ni, it was off by 264 K (51%; +264 K), or 135 K (26%; +84 K) with graphite, against 66 K. Those figures count as 650 °C the 2 that didn't grow below that, and the 7 that didn't decompose (1 with graphite)."], "members": [{"member": "Ir(100)", "note": "None up to 923 K in RPBE. With shared crowding, 698 K. The cycles already deposit from 598 K in optB88-vdW (solid C), and only the favouring of that solid keeps this from counting. How much of it would form wasn't calculated. At 375 °C rev-vdW-DF2 favours solid C after Ir(cod)Cp, by 0.95 eV an atom. The model keeps such atoms on top, for another dose to remove, so a real film may be less pure, or that solid. The precursor's carbon has no sink in the model's main runs, so any that stays shuts the face, and limits the growth by assumption. A lack of deposition by the precursor alone, or a window's upper end, is therefore no sign that it's stable. In the other limit, if its carbon can also become graphite with no barrier, which may be too easy, the precursor alone first goes on depositing at 300 °C in rev-vdW-DF2. Only bare C atoms and chains become graphite, so any other fragments can jam the face, and delay that by over 100 K. At 300 °C in rev-vdW-DF2; 325 °C in optB88-vdW the cycles don't settle, but swing, and their mean is given. Such swings need the model's uniform layer, and may not be real.", "rev-vdW-DF2": 598.0, "r²SCAN+rVV10": 648.0, "optB88-vdW": 623.0}, {"member": "Ir(111)", "note": "None up to 923 K in RPBE. With shared crowding, 798 K. The cycles already deposit from 673 K in rev-vdW-DF2 (solid C), 723 K in r²SCAN+rVV10 (solid C) and 698 K in optB88-vdW (solid C), and only the favouring of that solid keeps this from counting. How much of it would form wasn't calculated. The precursor's carbon has no sink in the model's main runs, so any that stays shuts the face, and limits the growth by assumption. A lack of deposition by the precursor alone, or a window's upper end, is therefore no sign that it's stable. In the other limit, if its carbon can also become graphite with no barrier, which may be too easy, the precursor alone first goes on depositing at 450 °C in rev-vdW-DF2. Only bare C atoms and chains become graphite, so any other fragments can jam the face, and delay that by over 100 K. At 400 °C in rev-vdW-DF2; 400 °C in optB88-vdW the cycles don't settle, but swing, and their mean is given. Such swings need the model's uniform layer, and may not be real. Near or below the simulated amounts of NH*, DFT's layers rebuild the face or react, so their saturation is unsure, and a real face may go on reacting.", "rev-vdW-DF2": 698.0, "r²SCAN+rVV10": 748.0, "optB88-vdW": 723.0}, {"member": "Ir(211)", "note": "With shared crowding, 748 K. The cycles already deposit from 623 K in rev-vdW-DF2 (solid C), 673 K in r²SCAN+rVV10 (solid C) and 673 K in optB88-vdW (solid C), and only the favouring of that solid keeps this from counting. How much of it would form wasn't calculated. At 400 °C rev-vdW-DF2 favours solid C after Ir(cod)Cp, by 1.45 eV an atom. The model keeps such atoms on top, for another dose to remove, so a real film may be less pure, or that solid. In the model all sites are alike, and each fragment and top has the best place that was found, so on this face every site can act as the step's edge, and the terraces have no paths of their own. As the precursor lands, a ligand already lets go of much of its hold on the metal, so its binding includes that, and its first barriers aren't those of the whole molecule. Whether a search finds such a form is partly chance, and can make similar precursors' binding differ by over 2 eV. The precursor's carbon has no sink in the model's main runs, so any that stays shuts the face, and limits the growth by assumption. A lack of deposition by the precursor alone, or a window's upper end, is therefore no sign that it's stable. In the other limit, if its carbon can also become graphite with no barrier, which may be too easy, the precursor alone first goes on depositing at 400 °C in rev-vdW-DF2. Only bare C atoms and chains become graphite, so any other fragments can jam the face, and delay that by over 100 K. At 350 °C in rev-vdW-DF2; 375 to 425 °C in r²SCAN+rVV10; 375 to 400 °C in optB88-vdW the cycles don't settle, but swing, and their mean is given. Such swings need the model's uniform layer, and may not be real.", "rev-vdW-DF2": 648.0, "r²SCAN+rVV10": 698.0, "optB88-vdW": 723.0, "RPBE": 523.0}], "agreement": {"margin": 25.0, "all methods but RPBE": {"on_each_member's_sign": {"agree": 3, "disagree": 0}, "on_each_pair's_order": {"agree": 2, "disagree": 0, "too_close_to_tell": 1}}, "all methods": {"on_each_member's_sign": {"agree": 3, "disagree": 0}, "on_each_pair's_order": {"agree": 2, "disagree": 0, "too_close_to_tell": 1}}, "r²SCAN+rVV10 against rev-vdW-DF2": {"on_each_member's_sign": {"agree": 3, "disagree": 0}, "on_each_pair's_order": {"agree": 3, "disagree": 0}, "mean_difference": 50.0, "mean_absolute_difference_as_percent_of_the_mean_size": 7.7, "mean_absolute_difference_in_changes_between_members_as_percent_of_their_mean_size": 0.0}, "optB88-vdW against rev-vdW-DF2": {"on_each_member's_sign": {"agree": 3, "disagree": 0}, "on_each_pair's_order": {"agree": 2, "disagree": 0, "too_close_to_tell": 1}, "mean_difference": 41.7, "mean_absolute_difference_as_percent_of_the_mean_size": 6.4, "mean_absolute_difference_in_changes_between_members_as_percent_of_their_mean_size": 50.0}}}, {"quantity": "the lowest temperature at which one dose of the precursor by itself leaves a C atom a nm² in broken ligands, in K", "methods_and_checks": ["Our own mean-field simulations of thermal ALD on one face of the film, every 25 °C from 50 to 650 °C, with rate constants from plane-wave DFT: rev-vdW-DF2's structures and vibrations, and each functional's single points. Doses are 10 Pa of the precursor for 2 s and 100 Pa of each co-reactant for 10 s. optB88-vdW is close kin to rev-vdW-DF2, and RPBE has no dispersion, which can give a molecule a false barrier to landing. The model has only the film's own surface and buries free carbon only where a quantity says so, so it can miss the decomposition that ends a real window. It assumes that by-products never return, so that an uphill cycle can run, that a dose of Si or B limits itself, and that just one layer of a compound film can react in a cycle, and mixes freely. It also assumes that H and a co-reactant's own species don't crowd the precursor's, though in DFT's layers they do. Many windows rest on that, so a note gives rev-vdW-DF2's value with shared crowding where it differs. Each cycle has its own list of steps, whose choice can change a carbon-bearing precursor's growth hundreds of times, and decide whether there is any. A full layer can jam, since a step's products need their whole size in it, which can give a false lack of growth. Growth can be very sensitive to those sizes: making one residue 7% smaller cut one cycle's a hundredfold, and giving fragments that differ only in H their own sizes, in place of one, moved some onsets by over 200 K, in several functionals alike. Growth counts as the film's where it's near its composition, the precursor doesn't go on depositing with its residues, and no one foreign solid stays favoured, with over one atom a nm² of its foreign elements on the face, through all the doses (in unlimited growth, the precursor's) of the last cycle, or of most of the last ones where they swing. One usually is after some dose, so a real film may be impure. Growth doesn't count as self-limited where a longer dose of the precursor, or of a co-reactant with Al or Zn, was found to raise the deposit steeply, to several layers. All four functionals put every checked deposition from a halide, a carbonyl or RuO4 too far uphill, by about half of its enthalpy's mean size, so a lack of growth, or etching, may be false even where they agree. This model missed our pass mark against published processes (70% of each outcome right, and temperatures within 50 K, better than guessing their median and 75% in order). So did an earlier version, whose cases guided its changes. It ran at its own doses, on flat faces, and is fitted to no case, but wasn't built blind to any. Growth counted, self-limited or not, at any temperature that the paper tried, unless one foreign solid stayed favoured. The figures are rev-vdW-DF2's. Its new cases are too few for a pass. Of 6 processes that grew the metal, it grew it in 3, but all of those are just old cases with one more dose. In 6 that grew an oxide or a nitride, it grew no metal, but nothing else either. For 7 precursors, its temperatures of decomposition were a mean 219 K from the published ones (42% of the absolute temperature; +162 K with its sign), or 120 K (23%; +40 K) if their carbon can become graphite, against 85 K for guessing their median. Many of the published ones are only upper bounds, and one is disputed. On the old cases, which are no test of the changes, it grew the metal in 19 of the 24 that did (RPBE in 4, and rev-vdW-DF2 in 2 if every adsorbate crowds every other), and wrongly in 3 of the 11 that didn't. It was off by 78 K (16%; +58 K) in 18 lowest reported temperatures of growth, against 47 K for guessing, and by 267 K (50%; +255 K) in 8 of decomposition, or 126 K (24%; +37 K) with graphite, against 86 K. Temperatures outside 50 to 650 °C count as those ends, and without graphite 9 of the 15 precursors didn't decompose below 650 °C. Most of the processes that grew the metal burn the ligands of Ru, Rh or Ir, and none confirms the model's growth from a chloride, or of a silicide or an aluminide. The model also missed our pass mark on published processes for Co, Cu, Ni, Pt, W and four nitrides, with no silicide or aluminide among them. They were listed beforehand, but the model was then changed after runs on closely related cycles, and a few weren't calculated. In rev-vdW-DF2 it grew the metal in 13 of 15 that did (7 if every adsorbate crowds every other, and 4 in RPBE), though two of those were only a Cu precursor's own decomposition. The count stayed at 13 until more of nitrogen's steps were added, which made it 14, but that came after these results had been seen, so the gain is no test. It grew the metal in just 2 of 12 more that had been set aside as poorer tests. It grew a conducting nitride in 2 of 10 that did, and only from 450 °C. Of 28 that gave an oxide, another nitride or nothing, it wrongly grew the conductor in 11 (4 with that crowding), and nothing in 14. With O₂ or O₃ as the only co-reactant, all 12 processes of Co, Cu, Ni and W really gave oxides, but it gave the metal in 7. It was off by a mean 122 K (23% of the absolute temperature; +89 K with its sign) in 11 lowest reported temperatures of growth, most of all on the nitrides, against 79 K for guessing their median. In 11 temperatures of decomposition, many only bounds and none on Cu or Ni, it was off by 264 K (51%; +264 K), or 135 K (26%; +84 K) with graphite, against 66 K. Those figures count as 650 °C the 2 that didn't grow below that, and the 7 that didn't decompose (1 with graphite)."], "members": [{"member": "Ir(100)", "note": "Perhaps lower in rev-vdW-DF2, r²SCAN+rVV10 and optB88-vdW. The precursor's carbon has no sink in the model's main runs, so any that stays shuts the face, and limits the growth by assumption. A lack of deposition by the precursor alone, or a window's upper end, is therefore no sign that it's stable. In the other limit, if its carbon can also become graphite with no barrier, which may be too easy, the precursor alone first goes on depositing at 300 °C in rev-vdW-DF2. Only bare C atoms and chains become graphite, so any other fragments can jam the face, and delay that by over 100 K.", "rev-vdW-DF2": 323.0, "r²SCAN+rVV10": 323.0, "optB88-vdW": 323.0, "RPBE": 773.0}, {"member": "Ir(111)", "note": "None up to 923 K in RPBE. Perhaps lower in rev-vdW-DF2, r²SCAN+rVV10 and optB88-vdW. The precursor's carbon has no sink in the model's main runs, so any that stays shuts the face, and limits the growth by assumption. A lack of deposition by the precursor alone, or a window's upper end, is therefore no sign that it's stable. In the other limit, if its carbon can also become graphite with no barrier, which may be too easy, the precursor alone first goes on depositing at 450 °C in rev-vdW-DF2. Only bare C atoms and chains become graphite, so any other fragments can jam the face, and delay that by over 100 K.", "rev-vdW-DF2": 323.0, "r²SCAN+rVV10": 323.0, "optB88-vdW": 323.0}, {"member": "Ir(211)", "note": "Perhaps lower in rev-vdW-DF2, r²SCAN+rVV10, optB88-vdW and RPBE. In the model all sites are alike, and each fragment and top has the best place that was found, so on this face every site can act as the step's edge, and the terraces have no paths of their own. As the precursor lands, a ligand already lets go of much of its hold on the metal, so its binding includes that, and its first barriers aren't those of the whole molecule. Whether a search finds such a form is partly chance, and can make similar precursors' binding differ by over 2 eV. The precursor's carbon has no sink in the model's main runs, so any that stays shuts the face, and limits the growth by assumption. A lack of deposition by the precursor alone, or a window's upper end, is therefore no sign that it's stable. In the other limit, if its carbon can also become graphite with no barrier, which may be too easy, the precursor alone first goes on depositing at 400 °C in rev-vdW-DF2. Only bare C atoms and chains become graphite, so any other fragments can jam the face, and delay that by over 100 K.", "rev-vdW-DF2": 323.0, "r²SCAN+rVV10": 323.0, "optB88-vdW": 323.0, "RPBE": 323.0}], "agreement": {"margin": 25.0, "all methods but RPBE": {"on_each_member's_sign": {"agree": 3, "disagree": 0}, "on_each_pair's_order": {"agree": 0, "disagree": 0, "too_close_to_tell": 3}}, "all methods": {"on_each_member's_sign": {"agree": 3, "disagree": 0}, "on_each_pair's_order": {"agree": 0, "disagree": 0, "too_close_to_tell": 3}}, "r²SCAN+rVV10 against rev-vdW-DF2": {"on_each_member's_sign": {"agree": 3, "disagree": 0}, "on_each_pair's_order": {"agree": 0, "disagree": 0, "too_close_to_tell": 3}, "mean_difference": 0.0, "mean_absolute_difference_as_percent_of_the_mean_size": 0.0, "mean_absolute_difference_in_changes_between_members_as_percent_of_their_mean_size": null}, "optB88-vdW against rev-vdW-DF2": {"on_each_member's_sign": {"agree": 3, "disagree": 0}, "on_each_pair's_order": {"agree": 0, "disagree": 0, "too_close_to_tell": 3}, "mean_difference": 0.0, "mean_absolute_difference_as_percent_of_the_mean_size": 0.0, "mean_absolute_difference_in_changes_between_members_as_percent_of_their_mean_size": null}, "RPBE against rev-vdW-DF2": {"on_each_member's_sign": {"agree": 2, "disagree": 0}, "on_each_pair's_order": {"agree": 0, "disagree": 0, "too_close_to_tell": 1}, "mean_difference": 225.0, "mean_absolute_difference_as_percent_of_the_mean_size": 69.7, "mean_absolute_difference_in_changes_between_members_as_percent_of_their_mean_size": null}}}, {"quantity": "the lowest temperature at which the precursor by itself goes on depositing if its carbon can also become graphite with no barrier, in K", "methods_and_checks": ["Our own mean-field simulations of thermal ALD on one face of the film, every 25 °C from 50 to 650 °C, with rate constants from plane-wave DFT: rev-vdW-DF2's structures and vibrations, and each functional's single points. Doses are 10 Pa of the precursor for 2 s and 100 Pa of each co-reactant for 10 s. optB88-vdW is close kin to rev-vdW-DF2, and RPBE has no dispersion, which can give a molecule a false barrier to landing. The model has only the film's own surface and buries free carbon only where a quantity says so, so it can miss the decomposition that ends a real window. It assumes that by-products never return, so that an uphill cycle can run, that a dose of Si or B limits itself, and that just one layer of a compound film can react in a cycle, and mixes freely. It also assumes that H and a co-reactant's own species don't crowd the precursor's, though in DFT's layers they do. Many windows rest on that, so a note gives rev-vdW-DF2's value with shared crowding where it differs. Each cycle has its own list of steps, whose choice can change a carbon-bearing precursor's growth hundreds of times, and decide whether there is any. A full layer can jam, since a step's products need their whole size in it, which can give a false lack of growth. Growth can be very sensitive to those sizes: making one residue 7% smaller cut one cycle's a hundredfold, and giving fragments that differ only in H their own sizes, in place of one, moved some onsets by over 200 K, in several functionals alike. Growth counts as the film's where it's near its composition, the precursor doesn't go on depositing with its residues, and no one foreign solid stays favoured, with over one atom a nm² of its foreign elements on the face, through all the doses (in unlimited growth, the precursor's) of the last cycle, or of most of the last ones where they swing. One usually is after some dose, so a real film may be impure. Growth doesn't count as self-limited where a longer dose of the precursor, or of a co-reactant with Al or Zn, was found to raise the deposit steeply, to several layers. All four functionals put every checked deposition from a halide, a carbonyl or RuO4 too far uphill, by about half of its enthalpy's mean size, so a lack of growth, or etching, may be false even where they agree. This model missed our pass mark against published processes (70% of each outcome right, and temperatures within 50 K, better than guessing their median and 75% in order). So did an earlier version, whose cases guided its changes. It ran at its own doses, on flat faces, and is fitted to no case, but wasn't built blind to any. Growth counted, self-limited or not, at any temperature that the paper tried, unless one foreign solid stayed favoured. The figures are rev-vdW-DF2's. Its new cases are too few for a pass. Of 6 processes that grew the metal, it grew it in 3, but all of those are just old cases with one more dose. In 6 that grew an oxide or a nitride, it grew no metal, but nothing else either. For 7 precursors, its temperatures of decomposition were a mean 219 K from the published ones (42% of the absolute temperature; +162 K with its sign), or 120 K (23%; +40 K) if their carbon can become graphite, against 85 K for guessing their median. Many of the published ones are only upper bounds, and one is disputed. On the old cases, which are no test of the changes, it grew the metal in 19 of the 24 that did (RPBE in 4, and rev-vdW-DF2 in 2 if every adsorbate crowds every other), and wrongly in 3 of the 11 that didn't. It was off by 78 K (16%; +58 K) in 18 lowest reported temperatures of growth, against 47 K for guessing, and by 267 K (50%; +255 K) in 8 of decomposition, or 126 K (24%; +37 K) with graphite, against 86 K. Temperatures outside 50 to 650 °C count as those ends, and without graphite 9 of the 15 precursors didn't decompose below 650 °C. Most of the processes that grew the metal burn the ligands of Ru, Rh or Ir, and none confirms the model's growth from a chloride, or of a silicide or an aluminide. The model also missed our pass mark on published processes for Co, Cu, Ni, Pt, W and four nitrides, with no silicide or aluminide among them. They were listed beforehand, but the model was then changed after runs on closely related cycles, and a few weren't calculated. In rev-vdW-DF2 it grew the metal in 13 of 15 that did (7 if every adsorbate crowds every other, and 4 in RPBE), though two of those were only a Cu precursor's own decomposition. The count stayed at 13 until more of nitrogen's steps were added, which made it 14, but that came after these results had been seen, so the gain is no test. It grew the metal in just 2 of 12 more that had been set aside as poorer tests. It grew a conducting nitride in 2 of 10 that did, and only from 450 °C. Of 28 that gave an oxide, another nitride or nothing, it wrongly grew the conductor in 11 (4 with that crowding), and nothing in 14. With O₂ or O₃ as the only co-reactant, all 12 processes of Co, Cu, Ni and W really gave oxides, but it gave the metal in 7. It was off by a mean 122 K (23% of the absolute temperature; +89 K with its sign) in 11 lowest reported temperatures of growth, most of all on the nitrides, against 79 K for guessing their median. In 11 temperatures of decomposition, many only bounds and none on Cu or Ni, it was off by 264 K (51%; +264 K), or 135 K (26%; +84 K) with graphite, against 66 K. Those figures count as 650 °C the 2 that didn't grow below that, and the 7 that didn't decompose (1 with graphite)."], "members": [{"member": "Ir(100)", "note": "No temperature can be given in RPBE. The precursor's carbon has no sink in the model's main runs, so any that stays shuts the face, and limits the growth by assumption. A lack of deposition by the precursor alone, or a window's upper end, is therefore no sign that it's stable. In the other limit, if its carbon can also become graphite with no barrier, which may be too easy, the precursor alone first goes on depositing at 300 °C in rev-vdW-DF2. Only bare C atoms and chains become graphite, so any other fragments can jam the face, and delay that by over 100 K.", "rev-vdW-DF2": 573.0, "r²SCAN+rVV10": 573.0, "optB88-vdW": 598.0}, {"member": "Ir(111)", "note": "No temperature can be given in RPBE. With shared crowding, 698 K. The precursor's carbon has no sink in the model's main runs, so any that stays shuts the face, and limits the growth by assumption. A lack of deposition by the precursor alone, or a window's upper end, is therefore no sign that it's stable. In the other limit, if its carbon can also become graphite with no barrier, which may be too easy, the precursor alone first goes on depositing at 450 °C in rev-vdW-DF2. Only bare C atoms and chains become graphite, so any other fragments can jam the face, and delay that by over 100 K.", "rev-vdW-DF2": 723.0, "r²SCAN+rVV10": 773.0, "optB88-vdW": 748.0}, {"member": "Ir(211)", "note": "With shared crowding, 648 K. In the model all sites are alike, and each fragment and top has the best place that was found, so on this face every site can act as the step's edge, and the terraces have no paths of their own. As the precursor lands, a ligand already lets go of much of its hold on the metal, so its binding includes that, and its first barriers aren't those of the whole molecule. Whether a search finds such a form is partly chance, and can make similar precursors' binding differ by over 2 eV. The precursor's carbon has no sink in the model's main runs, so any that stays shuts the face, and limits the growth by assumption. A lack of deposition by the precursor alone, or a window's upper end, is therefore no sign that it's stable. In the other limit, if its carbon can also become graphite with no barrier, which may be too easy, the precursor alone first goes on depositing at 400 °C in rev-vdW-DF2. Only bare C atoms and chains become graphite, so any other fragments can jam the face, and delay that by over 100 K.", "rev-vdW-DF2": 673.0, "r²SCAN+rVV10": 673.0, "optB88-vdW": 673.0, "RPBE": 573.0}], "agreement": {"margin": 25.0, "all methods but RPBE": {"on_each_member's_sign": {"agree": 3, "disagree": 0}, "on_each_pair's_order": {"agree": 3, "disagree": 0}}, "all methods": {"on_each_member's_sign": {"agree": 3, "disagree": 0}, "on_each_pair's_order": {"agree": 3, "disagree": 0}}, "r²SCAN+rVV10 against rev-vdW-DF2": {"on_each_member's_sign": {"agree": 3, "disagree": 0}, "on_each_pair's_order": {"agree": 3, "disagree": 0}, "mean_difference": 16.7, "mean_absolute_difference_as_percent_of_the_mean_size": 2.5, "mean_absolute_difference_in_changes_between_members_as_percent_of_their_mean_size": 33.3}, "optB88-vdW against rev-vdW-DF2": {"on_each_member's_sign": {"agree": 3, "disagree": 0}, "on_each_pair's_order": {"agree": 3, "disagree": 0}, "mean_difference": 16.7, "mean_absolute_difference_as_percent_of_the_mean_size": 2.5, "mean_absolute_difference_in_changes_between_members_as_percent_of_their_mean_size": 16.7}}}, {"quantity": "the width of the film's window of self-limited growth up to 400 °C, in K (25 for each temperature in it)", "methods_and_checks": ["Our own mean-field simulations of thermal ALD on one face of the film, every 25 °C from 50 to 650 °C, with rate constants from plane-wave DFT: rev-vdW-DF2's structures and vibrations, and each functional's single points. Doses are 10 Pa of the precursor for 2 s and 100 Pa of each co-reactant for 10 s. optB88-vdW is close kin to rev-vdW-DF2, and RPBE has no dispersion, which can give a molecule a false barrier to landing. The model has only the film's own surface and buries free carbon only where a quantity says so, so it can miss the decomposition that ends a real window. It assumes that by-products never return, so that an uphill cycle can run, that a dose of Si or B limits itself, and that just one layer of a compound film can react in a cycle, and mixes freely. It also assumes that H and a co-reactant's own species don't crowd the precursor's, though in DFT's layers they do. Many windows rest on that, so a note gives rev-vdW-DF2's value with shared crowding where it differs. Each cycle has its own list of steps, whose choice can change a carbon-bearing precursor's growth hundreds of times, and decide whether there is any. A full layer can jam, since a step's products need their whole size in it, which can give a false lack of growth. Growth can be very sensitive to those sizes: making one residue 7% smaller cut one cycle's a hundredfold, and giving fragments that differ only in H their own sizes, in place of one, moved some onsets by over 200 K, in several functionals alike. Growth counts as the film's where it's near its composition, the precursor doesn't go on depositing with its residues, and no one foreign solid stays favoured, with over one atom a nm² of its foreign elements on the face, through all the doses (in unlimited growth, the precursor's) of the last cycle, or of most of the last ones where they swing. One usually is after some dose, so a real film may be impure. Growth doesn't count as self-limited where a longer dose of the precursor, or of a co-reactant with Al or Zn, was found to raise the deposit steeply, to several layers. All four functionals put every checked deposition from a halide, a carbonyl or RuO4 too far uphill, by about half of its enthalpy's mean size, so a lack of growth, or etching, may be false even where they agree. This model missed our pass mark against published processes (70% of each outcome right, and temperatures within 50 K, better than guessing their median and 75% in order). So did an earlier version, whose cases guided its changes. It ran at its own doses, on flat faces, and is fitted to no case, but wasn't built blind to any. Growth counted, self-limited or not, at any temperature that the paper tried, unless one foreign solid stayed favoured. The figures are rev-vdW-DF2's. Its new cases are too few for a pass. Of 6 processes that grew the metal, it grew it in 3, but all of those are just old cases with one more dose. In 6 that grew an oxide or a nitride, it grew no metal, but nothing else either. For 7 precursors, its temperatures of decomposition were a mean 219 K from the published ones (42% of the absolute temperature; +162 K with its sign), or 120 K (23%; +40 K) if their carbon can become graphite, against 85 K for guessing their median. Many of the published ones are only upper bounds, and one is disputed. On the old cases, which are no test of the changes, it grew the metal in 19 of the 24 that did (RPBE in 4, and rev-vdW-DF2 in 2 if every adsorbate crowds every other), and wrongly in 3 of the 11 that didn't. It was off by 78 K (16%; +58 K) in 18 lowest reported temperatures of growth, against 47 K for guessing, and by 267 K (50%; +255 K) in 8 of decomposition, or 126 K (24%; +37 K) with graphite, against 86 K. Temperatures outside 50 to 650 °C count as those ends, and without graphite 9 of the 15 precursors didn't decompose below 650 °C. Most of the processes that grew the metal burn the ligands of Ru, Rh or Ir, and none confirms the model's growth from a chloride, or of a silicide or an aluminide. The model also missed our pass mark on published processes for Co, Cu, Ni, Pt, W and four nitrides, with no silicide or aluminide among them. They were listed beforehand, but the model was then changed after runs on closely related cycles, and a few weren't calculated. In rev-vdW-DF2 it grew the metal in 13 of 15 that did (7 if every adsorbate crowds every other, and 4 in RPBE), though two of those were only a Cu precursor's own decomposition. The count stayed at 13 until more of nitrogen's steps were added, which made it 14, but that came after these results had been seen, so the gain is no test. It grew the metal in just 2 of 12 more that had been set aside as poorer tests. It grew a conducting nitride in 2 of 10 that did, and only from 450 °C. Of 28 that gave an oxide, another nitride or nothing, it wrongly grew the conductor in 11 (4 with that crowding), and nothing in 14. With O₂ or O₃ as the only co-reactant, all 12 processes of Co, Cu, Ni and W really gave oxides, but it gave the metal in 7. It was off by a mean 122 K (23% of the absolute temperature; +89 K with its sign) in 11 lowest reported temperatures of growth, most of all on the nitrides, against 79 K for guessing their median. In 11 temperatures of decomposition, many only bounds and none on Cu or Ni, it was off by 264 K (51%; +264 K), or 135 K (26%; +84 K) with graphite, against 66 K. Those figures count as 650 °C the 2 that didn't grow below that, and the 7 that didn't decompose (1 with graphite)."], "members": [{"member": "Ir(100)", "note": "With shared crowding, 0 K. The precursor's own deposition leaves 0 K of rev-vdW-DF2's window if its carbon can also become graphite with no barrier. At 375 °C rev-vdW-DF2 favours solid C after Ir(cod)Cp, by 0.95 eV an atom. The model keeps such atoms on top, for another dose to remove, so a real film may be less pure, or that solid. The precursor's carbon has no sink in the model's main runs, so any that stays shuts the face, and limits the growth by assumption. A lack of deposition by the precursor alone, or a window's upper end, is therefore no sign that it's stable. In the other limit, if its carbon can also become graphite with no barrier, which may be too easy, the precursor alone first goes on depositing at 300 °C in rev-vdW-DF2. Only bare C atoms and chains become graphite, so any other fragments can jam the face, and delay that by over 100 K. At 300 °C in rev-vdW-DF2; 325 °C in optB88-vdW the cycles don't settle, but swing, and their mean is given. Such swings need the model's uniform layer, and may not be real.", "rev-vdW-DF2": 100.0, "r²SCAN+rVV10": 50.0, "optB88-vdW": 75.0, "RPBE": 0.0}, {"member": "Ir(111)", "note": "The precursor's carbon has no sink in the model's main runs, so any that stays shuts the face, and limits the growth by assumption. A lack of deposition by the precursor alone, or a window's upper end, is therefore no sign that it's stable. In the other limit, if its carbon can also become graphite with no barrier, which may be too easy, the precursor alone first goes on depositing at 450 °C in rev-vdW-DF2. Only bare C atoms and chains become graphite, so any other fragments can jam the face, and delay that by over 100 K. At 400 °C in rev-vdW-DF2; 400 °C in optB88-vdW the cycles don't settle, but swing, and their mean is given. Such swings need the model's uniform layer, and may not be real. Near or below the simulated amounts of NH*, DFT's layers rebuild the face or react, so their saturation is unsure, and a real face may go on reacting.", "rev-vdW-DF2": 0.0, "r²SCAN+rVV10": 0.0, "optB88-vdW": 0.0, "RPBE": 0.0}, {"member": "Ir(211)", "note": "With shared crowding, 0 K. The precursor's own deposition leaves 25 K of rev-vdW-DF2's window if its carbon can also become graphite with no barrier. At 400 °C rev-vdW-DF2 favours solid C after Ir(cod)Cp, by 1.45 eV an atom. The model keeps such atoms on top, for another dose to remove, so a real film may be less pure, or that solid. In the model all sites are alike, and each fragment and top has the best place that was found, so on this face every site can act as the step's edge, and the terraces have no paths of their own. As the precursor lands, a ligand already lets go of much of its hold on the metal, so its binding includes that, and its first barriers aren't those of the whole molecule. Whether a search finds such a form is partly chance, and can make similar precursors' binding differ by over 2 eV. The precursor's carbon has no sink in the model's main runs, so any that stays shuts the face, and limits the growth by assumption. A lack of deposition by the precursor alone, or a window's upper end, is therefore no sign that it's stable. In the other limit, if its carbon can also become graphite with no barrier, which may be too easy, the precursor alone first goes on depositing at 400 °C in rev-vdW-DF2. Only bare C atoms and chains become graphite, so any other fragments can jam the face, and delay that by over 100 K. At 350 °C in rev-vdW-DF2; 375 to 425 °C in r²SCAN+rVV10; 375 to 400 °C in optB88-vdW the cycles don't settle, but swing, and their mean is given. Such swings need the model's uniform layer, and may not be real.", "rev-vdW-DF2": 50.0, "r²SCAN+rVV10": 0.0, "optB88-vdW": 0.0, "RPBE": 175.0}], "agreement": {"margin": 25.0, "all methods but RPBE": {"on_each_member's_sign": {"agree": 1, "disagree": 0, "too_close_to_tell": 2}, "on_each_pair's_order": {"agree": 2, "disagree": 0, "too_close_to_tell": 1}}, "all methods": {"on_each_member's_sign": {"agree": 0, "disagree": 0, "too_close_to_tell": 3}, "on_each_pair's_order": {"agree": 0, "disagree": 1, "too_close_to_tell": 2}}, "r²SCAN+rVV10 against rev-vdW-DF2": {"on_each_member's_sign": {"agree": 1, "disagree": 0, "too_close_to_tell": 2}, "on_each_pair's_order": {"agree": 2, "disagree": 0, "too_close_to_tell": 1}, "mean_difference": -33.3, "mean_absolute_difference_as_percent_of_the_mean_size": 66.7, "mean_absolute_difference_in_changes_between_members_as_percent_of_their_mean_size": 50.0}, "optB88-vdW against rev-vdW-DF2": {"on_each_member's_sign": {"agree": 1, "disagree": 0, "too_close_to_tell": 2}, "on_each_pair's_order": {"agree": 2, "disagree": 0, "too_close_to_tell": 1}, "mean_difference": -25.0, "mean_absolute_difference_as_percent_of_the_mean_size": 50.0, "mean_absolute_difference_in_changes_between_members_as_percent_of_their_mean_size": 50.0}, "RPBE against rev-vdW-DF2": {"on_each_member's_sign": {"agree": 1, "disagree": 0, "too_close_to_tell": 2}, "on_each_pair's_order": {"agree": 1, "disagree": 1, "too_close_to_tell": 1}, "mean_difference": 8.33, "mean_absolute_difference_as_percent_of_the_mean_size": 150.0, "mean_absolute_difference_in_changes_between_members_as_percent_of_their_mean_size": 225.0}}}]}